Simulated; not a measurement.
{"material": "P-6m2 WN(10-10) on Pbca PdSe₂(001)", "family": "metals on semiconductors and insulators", "design": {"substrate": "PdSe2", "film": "WN", "fit": 1}, "method": "One abrupt interface between two stoichiometric slabs in vacuum, at 0 K, with the film strained to the substrate. Indices are on the axes of each space group's standard setting. Each crystal was relaxed beforehand in r²SCAN+rVV10 in VASP. The learned potential PET-MAD ranked its faces and endings, and with D3 chose the arrangement, and but for magnetic metals and some other magnets set the film's thinning and inner displacements and each slab's far face, which DFT holds as they are. r²SCAN+rVV10 in our DFT code (PAW, 480 eV, dipole correction) relaxed up to 6 Å on each side of the interface, and the same atoms of each slab alone, for up to three pairs of endings. The values are those of the pair with the highest work of separation less the cost of its two cuts, which is the potential's less what the bare slabs gain in DFT. Band edges are those of the unstrained bulk crystals in HSE06, plus any spin–orbit shift, lined up by the atoms' potentials in each slab's middle, and followed to the interface along any field there. The spin–orbit shifts of PdSe₂ are HSE06's own, on that build. They're how far the whole zone's edges move, against the mean potential, when the coupling is turned on.", "check_against_measurements": {"summary": "The barriers were compared with published measurements on 249 pairs, whatever face was measured and with a pair's two barriers related by its measured gap, and were 0.45 eV off for electrons and 0.53 for holes (root mean square), with the largest misses on wide gaps. Their differences between two substrates under one metal beat predicting none, though for electrons only narrowly without the gaps of over 5 eV, but those between two metals on one substrate didn't: they were 0.44 eV off against 0.38, though 70% of those measured at 0.2 eV or more had the right sign. The works were compared with those of 62 pairs, mostly from liquid drops on ceramics or glass and then raised by 28% (the median by which the solid metals' calculated surface energies exceed their liquids' measured surface tensions), and were 0.76 J/m² too high on average, most of all on nitrides, SiC and diamond, and their differences were worse than predicting none (1.04 against 0.54 J/m²). The dipole is unchecked. Where two metals' barriers were calculated to differ by 0.65 eV or more, the measured difference was typically a third of that, so a ranking of metals is the calculation's, and may not hold in real contacts. The 25 electron barriers that were calculated at 0.6 eV or less, with 1.5 eV or more for holes, were 0.5 eV too low on average. About a fifth of the library was added after this comparison: most of its magnets, ordered alloys and semimetals, every crystal of over 24 atoms, and those with Pr, Nd or a noble gas. Eleven electron barriers with those metals, seven of them Cr's, were then 0.77 eV off, or 0.43 without Cr on BN, which was 2.2 eV too low. Three more were stopped unfinished.", "properties": {"electron barrier": {"bar": "missed, with an error in a change of substrate of 0.63 eV, against a bar of 0.40 and 1.31 for predicting no change", "least_change_taken_as_resolved": "0.65 eV"}, "hole barrier": {"bar": "missed, with an error in a change of substrate of 0.80 eV, against a bar of 0.40 and 1.71 for predicting no change", "least_change_taken_as_resolved": "0.8 eV"}}, "failed": {"a barrier's change between two metals on one substrate": "an error of 0.44 eV, against a bar of 0.40 and 0.38 for predicting no change", "work of separation": "an error in a change of 1.04 J/m², against a bar of 0.45 and 0.54 for predicting no change"}}, "known_limit": "Against measurements of liquid metals on crystals with a gap, this method's works of separation did worse than predicting no change. They are those of ideal, clean faces, and can be many times the measured ones, above all on diamond, SiC and nitrides.", "warnings": ["Nothing tests how far the two crystals would react in time, or whether this interface could be grown. Other faces, endings or oxygen contents can give very different values."], "caution": "Some of these results are doubtful; see the notes after them.", "substrate": {"formula": "PdSe2", "space_group": "Pbca", "lattice_lengths_A": [5.777, 5.901, 7.745], "face": "(001)", "cells_in_the_ending": 1, "outer_planes_before_relaxing": "Se₂, Pd₂ at 0.7 Å, Se₂ at 1.4 Å", "on_the_relaxed_bare_face": "each element's outermost atom lies at a depth of 0.0 Å for Se and 0.8 Å for Pd", "hse06_gap_eV": 0.6, "r2scan_rvv10_gap_without_spin_orbit_coupling_eV": 0.07, "spin_orbit_coupling_included": true, "bare_ionisation_energy_eV": 5.09, "bare_electron_affinity_eV": 4.49}, "film": {"formula": "WN", "space_group": "P-6m2", "lattice_lengths_A": [2.845, 2.845, 2.888], "face": "(10-10)", "cells_in_the_ending": 1, "outer_planes_before_relaxing": "N, W at 0.8 Å, N at 2.5 Å", "on_the_relaxed_bare_face": "each element's outermost atom lies at a depth of 0.0 Å for N and 0.7 Å for W", "note": "The lattice lengths are the unstrained crystal's, and the bare levels the strained film's.", "bare_work_function_eV": 5.18}, "fit": "4 cells of WN(10-10) on 1 of PdSe₂(001), with [1-210] along [100], in 34.1 Å² and 76 atoms; the film is strained by +2.2% and +1.5% in the plane and −1.2% along its normal", "values": {"electron_barrier_eV": 0.18, "hole_barrier_eV": 0.42, "work_of_separation_J_per_m2": 0.72, "shortest_distance_across_A": 2.67, "interface_dipole_eV": 0.51}, "standard_errors": {"electron_barrier_eV": 0.2, "hole_barrier_eV": 0.2, "interface_dipole_eV": 0.2}, "definitions": {"electron_barrier_eV": "The substrate's conduction edge less the Fermi level.", "hole_barrier_eV": "The Fermi level less the substrate's valence edge.", "work_of_separation_J_per_m2": "The energy to part the interface into two relaxed slabs, with the film still strained.", "shortest_distance_across_A": "The shortest distance between an atom of the substrate and one of the film.", "interface_dipole_eV": "How far joining raises the film's levels against the substrate's, from where a common vacuum level puts them.", "standard_errors": "Rough allowances for tied endings, a field in a slab, charge in r²SCAN's bands or a semimetal's gap on the k-mesh. They aren't statistical, and leave out the method's own error."}, "search": ["the learned potential PET-MAD, with D3's dispersion, relaxed 32 placings, and has a work of separation of 0.55 J/m² for this one", "PdSe₂ ends, before relaxing and in one cell of its face, in Se₂, Pd₂ at 0.7 Å, Se₂ at 1.4 Å", "WN ends, before relaxing and in one cell of its face, in N, W at 0.8 Å, N at 2.5 Å"], "other_endings": [], "bonding": "shortest distance across 2.67 Å (N–Se, the film's atom first); contacts within 1.17 times their covalent radii and 0.7 Å of both atoms' shortest: W–Se 5.9 per nm² at 2.96 Å", "structure": {"cell_A": [[5.777, 0.0, 0.0], [0.0, 5.901, 0.0], [0.0, 0.0, 48.0]], "symbols": "Se Se Pd Pd Se Se Se Se Pd Pd Se Se Se Se Pd Pd Se Se Se Se Pd Pd Se Se Se Se Pd Pd Se Se Se Se Pd Pd Se Se W N W N W N W N W N W N W N W N W N W N W N W N W N W N W N W N W N W N W N W N", "substrate_atoms": 36, "positions_from_the_learned_potential_A": [[5.14, 5.23, 7.39], [3.53, 2.28, 7.39], [2.92, 0.04, 8.18], [5.75, 2.99, 8.18], [0.64, 0.72, 8.84], [2.25, 3.67, 8.84], [3.53, 0.69, 11.2], [5.13, 3.64, 11.21], [0.0, 0.0, 11.91], [2.89, 2.95, 11.91], [2.24, 5.2, 12.63], [0.65, 2.25, 12.63], [5.13, 5.2, 15.06], [3.53, 2.25, 15.06], [2.89, 0.0, 15.78], [0.0, 2.95, 15.78], [0.65, 0.7, 16.5], [2.24, 3.65, 16.5], [3.53, 0.7, 18.93], [5.13, 3.65, 18.93], [0.0, 0.0, 19.65], [2.89, 2.95, 19.65], [2.24, 5.2, 20.38], [0.65, 2.25, 20.38], [5.13, 5.2, 22.8], [3.53, 2.25, 22.8], [2.89, 0.0, 23.53], [0.0, 2.95, 23.53], [0.65, 0.7, 24.24], [2.24, 3.65, 24.23], [3.56, 0.83, 26.68], [5.11, 3.78, 26.68], [0.02, 0.12, 27.45], [2.87, 3.07, 27.45], [2.3, 5.33, 28.1], [0.59, 2.38, 28.1], [5.77, 5.7, 40.61], [1.44, 4.22, 39.94], [1.44, 5.7, 38.29], [2.88, 4.22, 37.46], [5.77, 5.7, 35.84], [1.44, 4.22, 35.04], [1.43, 5.7, 33.39], [2.89, 4.23, 32.65], [5.74, 5.69, 30.99], [1.43, 4.22, 30.38], [5.77, 2.74, 40.61], [1.44, 1.27, 39.94], [1.44, 2.75, 38.29], [2.88, 1.27, 37.46], [5.77, 2.75, 35.84], [1.44, 1.27, 35.04], [1.44, 2.75, 33.39], [2.89, 1.27, 32.65], [0.01, 2.74, 30.97], [1.45, 1.26, 30.38], [2.88, 5.7, 40.61], [4.33, 4.22, 39.94], [4.32, 5.7, 38.29], [5.77, 4.22, 37.46], [2.88, 5.7, 35.84], [4.33, 4.22, 35.04], [4.33, 5.7, 33.4], [5.77, 4.22, 32.65], [2.88, 5.69, 30.97], [4.33, 4.2, 30.33], [2.88, 2.74, 40.61], [4.33, 1.27, 39.94], [4.32, 2.75, 38.29], [5.77, 1.27, 37.46], [2.88, 2.75, 35.84], [4.33, 1.27, 35.04], [4.32, 2.75, 33.4], [5.77, 1.28, 32.65], [2.93, 2.73, 30.99], [4.32, 1.25, 30.33]], "relaxed_positions_A": [[5.14, 5.23, 7.39], [3.53, 2.28, 7.39], [2.92, 0.04, 8.18], [5.75, 2.99, 8.18], [0.64, 0.72, 8.84], [2.25, 3.67, 8.84], [3.53, 0.69, 11.2], [5.13, 3.64, 11.21], [0.0, 0.0, 11.91], [2.89, 2.95, 11.91], [2.24, 5.2, 12.63], [0.65, 2.25, 12.63], [5.13, 5.2, 15.06], [3.53, 2.25, 15.06], [2.89, 0.0, 15.78], [0.0, 2.95, 15.78], [0.65, 0.7, 16.5], [2.24, 3.65, 16.5], [3.53, 0.7, 18.93], [5.13, 3.65, 18.93], [0.0, 0.0, 19.65], [2.89, 2.95, 19.65], [2.24, 5.2, 20.38], [0.65, 2.25, 20.38], [5.13, 5.2, 22.8], [3.53, 2.25, 22.8], [2.89, 0.0, 23.53], [0.0, 2.95, 23.53], [0.65, 0.7, 24.25], [2.24, 3.65, 24.25], [3.56, 0.82, 26.62], [5.1, 3.77, 26.62], [0.01, 0.1, 27.39], [2.87, 3.05, 27.39], [2.29, 5.31, 28.08], [0.59, 2.36, 28.08], [5.78, 5.67, 40.6], [1.44, 4.2, 39.93], [1.44, 5.67, 38.29], [2.89, 4.2, 37.45], [5.77, 5.67, 35.83], [1.44, 4.2, 35.03], [1.36, 5.67, 33.38], [2.89, 4.3, 32.62], [5.76, 5.67, 31.03], [1.43, 4.2, 30.35], [5.78, 2.72, 40.6], [1.44, 1.25, 39.93], [1.44, 2.72, 38.29], [2.89, 1.25, 37.45], [5.77, 2.72, 35.83], [1.44, 1.25, 35.03], [1.52, 2.72, 33.38], [2.89, 1.14, 32.63], [-0.0, 2.73, 30.95], [1.45, 1.25, 30.35], [2.89, 5.67, 40.6], [4.33, 4.2, 39.93], [4.33, 5.67, 38.29], [5.78, 4.2, 37.45], [2.89, 5.67, 35.83], [4.33, 4.2, 35.03], [4.41, 5.67, 33.37], [5.77, 4.09, 32.63], [2.89, 5.68, 30.95], [4.34, 4.19, 30.31], [2.89, 2.72, 40.6], [4.33, 1.25, 39.93], [4.33, 2.72, 38.29], [5.78, 1.25, 37.45], [2.89, 2.72, 35.83], [4.33, 1.25, 35.03], [4.25, 2.72, 33.37], [5.77, 1.35, 32.62], [2.9, 2.72, 31.03], [4.32, 1.24, 30.31]], "largest_force_eV_per_A": 0.039}, "notes_on_the_results": {"warnings": ["The Fermi level has reached r²SCAN's own valence band, whose carriers hold it back, so the barriers are less sure. The edges are read just behind the relaxed atoms.", "The comparison with measurements had no search of the whole zone, and took every spin–orbit shift from r²SCAN, so it doesn't test how the edges of PdSe₂ are found here."]}, "run_times": ["structure search with the learned potential PET-MAD and D3 (76 atoms): 96 s on 16 vCPUs (Intel Xeon).", "r²SCAN+rVV10 potentials and edges of a bulk crystal in our DFT code (12 atoms): 7 s on 16 vCPUs (AMD EPYC).", "HSE06 band edges of a bulk crystal in our DFT code (12 atoms): 19 s on 16 vCPUs (AMD EPYC).", "r²SCAN+rVV10 relaxation of a slab in our DFT code, 3 runs (36 to 76 atoms): 58 to 297 s each on 16 vCPUs (AMD EPYC).", "r²SCAN+rVV10 single point of a slab in our DFT code, 3 runs (36 to 76 atoms): 54 to 149 s each on 16 vCPUs (AMD EPYC).", "HSE06 band edges of PdSe₂, at listed points and over the zone, in our DFT code (12 atoms): 21 s on 16 vCPUs (AMD EPYC).", "HSE06 band edges of PdSe₂ over the zone, without and with spin–orbit coupling, each started from r²SCAN, in our DFT code (12 atoms): 339 s on 16 vCPUs (Intel Xeon)."]}